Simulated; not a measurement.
{"property": "how strain changes a point defect's energies", "host": "wurtzite AlN", "formula": "AlN", "defect": "O on a site of N paired with S on a site of N", "symbol": "O_N–S_N", "method": "Plane-wave PAW DFT, in a supercell of 160 sites with one k-point away from Γ, Gaussian smearing of 0.01 eV and no symmetry, at 0 K and without vibrations, dispersion or spin–orbit coupling. Each charge starts from its own lowest site, structure and spin, which a search of many sites, rebonded shapes and random moves had found in r²SCAN and HSE06, without strain and with an older build. HSE06 relaxed the atoms to 0.005 eV/Å without strain, and to 0.01 at each strain of the series. DD-r²SCAN and r²SCAN each moved the atoms again, without strain. Each method has its own lattice and elastic constants, and its cutoff's middle is 510 eV in HSE06, 570 eV in DD-r²SCAN and 570 eV in r²SCAN. DD-r²SCAN is a dielectric-dependent global hybrid on r²SCAN, whose 23.6% of exact exchange is the inverse of r²SCAN's optical permittivity. G₀W₀ gives only the slope of the host's gap, on r²SCAN's orbitals and lattice and among 6×6×2 k-points, and warned that its gap or screening isn't converged. Each relaxed cell was searched for lower electronic states. A strained one starts from the unstrained structure and magnetic order, so another form may come lower under strain. Dipoles come from the stress less the perfect supercell's, averaged over the defect's own symmetry. Charged formation energies have Kumagai and Oba's correction, with r²SCAN's static permittivity and its slope in the strain. Their dipoles take the band edge's own slope, in place of the program's estimated offset.", "known_error": "Against measurements, and as a share of their mean size, HSE06 missed the volumes of 12 dopants in Si, Ge, GaAs and diamond by 20% on average, the pressure shifts of 16 levels in Si, Ge, GaAs and InP by 19%, and the traceless dipoles of 6 defects in Si and diamond by 26%, with every clear sign right. Most of those levels' shifts are largely the band's own. No other host was checked, and so no oxide or nitride.", "definitions": "Strain and stress are positive in tension. The conventional cell's a lies along x and its b in the plane of x and y, and tensors are listed as xx, yy, zz, yz, xz and xy. The elastic dipole is minus the formation energy's slope in the strain, with the atoms' chemical potentials fixed. The relaxation volume is that energy's slope in the pressure, where 1 Å³ is 6.24 meV/GPa. It's the crystal's change of volume at a fixed number of sites. An atom's listed neighbours are only its nearest, and may leave out bonds that are over about a tenth longer. A charged defect's values depend on where its electrons go, and have the Fermi level tied to the valence band's top unless they name the conduction band. Where a strain splits either edge, dipoles and slopes take its mean, while the series takes the highest valence state and the lowest conduction one. Under biaxial strain the crystal is a film on the named plane with a free face, and under uniaxial stress a bar along the named direction with free sides, both by linear elasticity. Slopes are for the printed orientation under each equivalent plane or direction. The series takes at each sign the one that lowers the energy most, as if the defect could turn. Each charge is oriented and turned by itself, so the difference of two charges' printed slopes needn't be a level's. The values hold only for the printed form and its copies under the host's symmetry. Any form on an unlike site or along an unlike bond (basal instead of along c, or the reverse) wasn't strained, though it can lie close in energy and have slopes of the other sign.", "notes": ["At the charge +2: In the search this pair lay above its separated parts at every Fermi level, so it isn't bound, and would last only while they can't move."], "host_crystal": {"space_group": "P6_3mc", "a_b_c_Å": {"HSE06": [3.105, 3.105, 4.968], "DD-r²SCAN": [3.094, 3.094, 4.951], "r²SCAN": [3.107, 3.107, 4.979]}, "volume_per_atom_Å3": {"HSE06": 10.37, "DD-r²SCAN": 10.26, "r²SCAN": 10.41}, "bulk_modulus_GPa": {"HSE06": 212, "DD-r²SCAN": 220, "r²SCAN": 210}, "elastic_constants_in_HSE06_GPa": {"C11": 406, "C12": 140, "C13": 110, "C33": 381, "C44": 123, "C66": 133}, "band_gap_eV": {"HSE06": 5.62, "DD-r²SCAN": 6.79, "r²SCAN": 4.91}, "gap_under_pressure_meV_per_GPa": {"HSE06": 43.7, "DD-r²SCAN": 43.8, "r²SCAN": 42.1, "G₀W₀": 47.5}, "dipole_to_add_per_unit_charge_for_the_conduction_band_in_HSE06_eV": [12.2, 12.2, 4.4, 0.0, 0.0, 0.0]}, "states": [{"charge": 2, "net_spin_μB": 0, "structure_in_HSE06": {"point_group_within_0.1_Å": "m", "in_words": "One O has 4 Al at 1.89 to 1.97 Å, and lies on a site of N, which in the perfect crystal has 4 neighbours at a mean 1.89 Å. One S has 4 Al at 2.21 to 2.26 Å, and lies on a site of N, which in the perfect crystal has 4 neighbours at a mean 1.89 Å. The host's other largest moves are Al by 0.48 Å and Al by 0.31 Å.", "nearest_atoms_Å": ["S 0.00 -0.90 1.23", "O 0.00 0.90 -1.23", "Al 0.00 -0.98 -1.02", "Al 0.00 0.92 -3.19", "Al 1.61 1.80 -0.55", "Al -1.61 1.80 -0.55", "Al 0.00 1.15 2.05", "Al 1.79 -1.96 2.03", "Al -1.79 -1.96 2.03"]}, "Bader_charges_and_volumes_in_HSE06": "O -1.79 e and 14.5 Å³; S -1.70 e and 23.0 Å³; the perfect host's Al +2.48 e and 3.7 Å³; the perfect host's N -2.48 e and 17.0 Å³", "elastic_dipole_eV": {"HSE06": [9.9, 10.0, 24.1, 0.2, 0.0, 0.0], "DD-r²SCAN": [10.2, 10.3, 24.5, 0.2, 0.0, 0.0], "r²SCAN": [10.2, 10.3, 24.6, 0.2, 0.0, 0.0]}, "relaxation_volume_Å3": {"HSE06": 11.5, "DD-r²SCAN": 11.4, "r²SCAN": 12.0}, "relaxation_volume_with_the_Fermi_level_at_the_conduction_band_Å3": {"HSE06": 25.5, "DD-r²SCAN": 25.4, "r²SCAN": 25.5}, "slopes_of_the_formation_energy": {"meV_per_%_of_biaxial_strain": {"(0 0 1)": {"HSE06": -60, "DD-r²SCAN": -67, "r²SCAN": -70}}, "meV_per_%_of_strain_under_uniaxial_stress": {"[1 0 0], [1 1 0], [0 1 0]": {"HSE06": -21, "DD-r²SCAN": -24, "r²SCAN": -25}}}}, {"charge": 0, "net_spin_μB": 0, "structure_in_HSE06": {"point_group_within_0.1_Å": "1", "in_words": "One S has 4 Al at 2.19 to 2.37 Å, and lies on a site of N, which in the perfect crystal has 4 neighbours at a mean 1.89 Å. One O has 3 Al at 1.76 to 1.88 Å, and lies 0.72 Å from a site of N, which in the perfect crystal has 4 neighbours at a mean 1.89 Å. The host's other largest moves are Al by 0.56 Å and Al by 0.33 Å.", "nearest_atoms_Å": ["S 1.31 0.24 0.20", "O -1.31 -0.24 -0.20", "Al -1.69 0.11 -1.88", "Al -1.69 -1.70 0.74", "Al -0.74 1.19 0.89", "Al 3.15 1.21 0.88", "Al 1.37 -1.87 0.86", "Al 1.36 0.18 -2.04"]}, "Bader_charges_and_volumes_in_HSE06": "S -1.69 e and 22.6 Å³; O -1.78 e and 13.4 Å³", "elastic_dipole_eV": {"HSE06": [20.9, 22.4, 23.3, 3.5, -4.3, -4.4], "DD-r²SCAN": [21.7, 23.2, 24.0, 3.9, -4.6, -4.7], "r²SCAN": [20.8, 22.4, 23.4, 3.7, -4.4, -4.5]}, "relaxation_volume_Å3": {"HSE06": 16.8, "DD-r²SCAN": 16.8, "r²SCAN": 17.0}, "slopes_of_the_formation_energy": {"meV_per_%_of_biaxial_strain": {"(0 0 1)": {"HSE06": -299, "DD-r²SCAN": -314, "r²SCAN": -302}}, "meV_per_%_of_strain_under_uniaxial_stress": {"[1 0 0]": {"HSE06": -96, "DD-r²SCAN": -102, "r²SCAN": -98}, "[1 1 0]": {"HSE06": -61, "DD-r²SCAN": -64, "r²SCAN": -63}, "[0 1 0]": {"HSE06": -161, "DD-r²SCAN": -169, "r²SCAN": -163}}}}], "levels": [{"transition": "(+2/0)", "notes": ["These charges' lowest forms are different centres, on unlike sites, along unlike axes or with their parts exchanged. So this level and its shifts hold only if the defect can move from one to the other."], "above_the_valence_band_eV": {"HSE06": 4.31, "DD-r²SCAN": 4.94, "r²SCAN": 3.77}, "growth_of_its_distance_from_the_valence_band_meV_per_GPa": {"HSE06": 17, "DD-r²SCAN": 17, "r²SCAN": 16}, "growth_of_its_distance_from_the_conduction_band_meV_per_GPa": {"HSE06": 27, "DD-r²SCAN": 27, "r²SCAN": 26}}], "agreement_of_the_methods": "Each of the defect's volumes and slopes has 3 methods. Of the 11 that aren't close to zero, they agree on every sign, and their range is a median 5% of the largest size. They agree on the order of the charges' volumes.", "series_in_HSE06": {"hydrostatic_pressure": {"volume_change_%": [-1.5, 0.0, 1.5], "pressure_GPa": [3.27, 0.0, -3.08], "band_gap_eV": [5.761, 5.623, 5.485], "charge_+2": {"change_in_formation_energy_meV": [229, 0, -224], "the_same_at_the_conduction_band_meV": [506, 0, -499], "mean_distance_from_O_to_its_4_nearest_Al_Å": [1.933, 1.944, 1.956], "mean_distance_from_S_to_its_4_nearest_Al_Å": [2.22, 2.229, 2.238]}, "charge_0": {"change_in_formation_energy_meV": [337, 0, -331], "mean_distance_from_S_to_its_4_nearest_Al_Å": [2.24, 2.25, 2.262], "mean_distance_from_O_to_its_3_nearest_Al_Å": [1.799, 1.807, 1.814]}, "(+2/0)_between_different_centres_above_the_valence_band_eV": [4.361, 4.307, 4.254]}, "biaxial_strain_on_(0 0 1)": {"strain_%": [-2.0, -1.0, 0.0, 1.0, 2.0], "stress_GPa": [-10.51, -5.05, 0.0, 4.65, 8.92], "volume_change_per_unit_strain": 1.42, "band_gap_eV": [6.014, 5.84, 5.623, 5.405, 5.189], "rise_of_the_valence_top_beyond_its_mean_slope_meV": [28, -2, 0, -4, -15], "charge_+2": {"change_in_formation_energy_meV": [168, 54, 0, -74, -168], "the_same_at_the_conduction_band_meV": [951, 489, 0, -509, -1036], "mean_distance_from_O_to_its_4_nearest_Al_Å": [1.922, 1.933, 1.944, 1.956, 1.968], "mean_distance_from_S_to_its_4_nearest_Al_Å": [2.204, 2.216, 2.229, 2.242, 2.256]}, "charge_0": {"change_in_formation_energy_meV": [561, 291, 0, -307, -625], "mean_distance_from_S_to_its_4_nearest_Al_Å": [2.225, 2.238, 2.25, 2.264, 2.278], "mean_distance_from_O_to_its_3_nearest_Al_Å": [1.802, 1.804, 1.807, 1.81, 1.813]}, "(+2/0)_between_different_centres_above_the_valence_band_eV": [4.504, 4.425, 4.307, 4.191, 4.079]}, "uniaxial_stress_along_[1 0 0]_unless_another_is_named": {"strain_%": [-1.0, 0.0, 1.0], "stress_GPa": [-3.53, 0.0, 3.35], "volume_change_per_unit_strain": 0.51, "band_gap_eV": [5.698, 5.623, 5.544], "charge_+2": {"direction": ["[1 0 0]", null, "[1 1 0]"], "change_in_formation_energy_meV": [19, 0, -26], "the_same_at_the_conduction_band_meV": [170, 0, -183], "mean_distance_from_O_to_its_4_nearest_Al_Å": [1.94, 1.944, 1.948], "mean_distance_from_S_to_its_4_nearest_Al_Å": [2.224, 2.229, 2.233]}, "charge_0": {"direction": ["[1 1 0]", null, "[0 1 0]"], "change_in_formation_energy_meV": [58, 0, -164], "mean_distance_from_S_to_its_4_nearest_Al_Å": [2.247, 2.25, 2.256], "mean_distance_from_O_to_its_3_nearest_Al_Å": [1.802, 1.807, 1.807]}, "(+2/0)_between_different_centres_above_the_valence_band_eV": [4.327, 4.307, 4.238]}}, "run_times": ["HSE06 relaxation and search for lower states of the perfect supercell, in the DFT code (160 atoms): 27 s on one H200.", "HSE06 relaxation and search for lower states, in the DFT code, 2 runs (160 atoms): 24 to 30 s each on one H100.", "HSE06 relaxations and searches for lower states under strain of the perfect supercell, in the DFT code, 4 runs (160 atoms): 36 to 61 s each on one H200.", "HSE06 relaxations and searches for lower states under strain, in the DFT code, 2 runs (160 atoms): 152 to 161 s each on one H100.", "HSE06 relaxations and searches for lower states under strain of the perfect supercell, in the DFT code (160 atoms): 39 s on one H100.", "DD-r²SCAN relaxation and search for lower states of the perfect supercell, in the DFT code (160 atoms): 27 s on one H200.", "DD-r²SCAN relaxation and search for lower states, in the DFT code, 2 runs (160 atoms): 31 to 35 s each on one H100.", "r²SCAN relaxation and search for lower states of the perfect supercell, in the DFT code (160 atoms): 79 s on 8 vCPUs (AMD EPYC).", "r²SCAN relaxation and search for lower states, in the DFT code, 2 runs (160 atoms): 100 to 189 s each on 8 vCPUs (AMD EPYC 9755)."]}